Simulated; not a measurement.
{"property": "how strain changes a point defect's energies", "host": "SiGe ordered as zinc blende", "formula": "SiGe", "defect": "an interstitial F paired with an interstitial H", "symbol": "F_i–H_i", "method": "Plane-wave PAW DFT, in a supercell of 256 sites with one k-point away from Γ, Gaussian smearing of 0.01 eV and no symmetry, at 0 K and without vibrations, dispersion or spin–orbit coupling. Each charge starts from its own lowest site, structure and spin, which a search of many sites, rebonded shapes and random moves had found in r²SCAN and HSE06, without strain and with an older build. Other low shapes or spins were tried again here, and any that came lower was taken. HSE06 relaxed the atoms to 0.005 eV/Å without strain, and to 0.01 at each strain of the series. DD-r²SCAN and r²SCAN each moved the atoms again, without strain. Each method has its own lattice and elastic constants, and its cutoff's middle is 510 eV in HSE06, 570 eV in DD-r²SCAN and 570 eV in r²SCAN. DD-r²SCAN is a dielectric-dependent global hybrid on r²SCAN, whose 7.7% of exact exchange is the inverse of r²SCAN's optical permittivity. G₀W₀ gives only the slope of the host's gap, on r²SCAN's orbitals and lattice and among 6×6×6 k-points. Each relaxed cell was searched for lower electronic states. A strained one starts from the unstrained structure and magnetic order, so another form may come lower under strain. Dipoles come from the stress less the perfect supercell's, averaged over the defect's own symmetry.", "known_error": "Against measurements, and as a share of their mean size, HSE06 missed the volumes of 12 dopants in Si, Ge, GaAs and diamond by 20% on average, the pressure shifts of 16 levels in Si, Ge, GaAs and InP by 19%, and the traceless dipoles of 6 defects in Si and diamond by 26%, with every clear sign right. Most of those levels' shifts are largely the band's own. No other host was checked, and so no oxide or nitride.", "definitions": "Strain and stress are positive in tension. The conventional cell's a lies along x and its b in the plane of x and y, and tensors are listed as xx, yy, zz, yz, xz and xy. The elastic dipole is minus the formation energy's slope in the strain, with the atoms' chemical potentials fixed. The relaxation volume is that energy's slope in the pressure, where 1 Å³ is 6.24 meV/GPa. It's the crystal's change of volume at a fixed number of sites. An atom's listed neighbours are only its nearest, and may leave out bonds that are over about a tenth longer. Under biaxial strain the crystal is a film on the named plane with a free face, and under uniaxial stress a bar along the named direction with free sides, both by linear elasticity. Slopes are for the printed orientation under each equivalent plane or direction. The series takes at each sign the one that lowers the energy most, as if the defect could turn.", "notes": [], "host_crystal": {"space_group": "F-43m", "a_b_c_Å": {"HSE06": [5.551, 5.551, 5.551], "DD-r²SCAN": [5.538, 5.538, 5.538], "r²SCAN": [5.547, 5.547, 5.547]}, "volume_per_atom_Å3": {"HSE06": 21.38, "DD-r²SCAN": 21.24, "r²SCAN": 21.33}, "bulk_modulus_GPa": {"HSE06": 85, "DD-r²SCAN": 87, "r²SCAN": 84}, "elastic_constants_in_HSE06_GPa": {"C11": 150, "C12": 53, "C44": 76}, "band_gap_eV": {"HSE06": 1.1, "DD-r²SCAN": 1.08, "r²SCAN": 0.77}, "gap_under_pressure_meV_per_GPa": {"HSE06": -17.4, "DD-r²SCAN": -16.5, "r²SCAN": -17.6, "G₀W₀": -11.4}}, "states": [{"charge": 0, "net_spin_μB": 0, "structure_in_HSE06": {"point_group_within_0.04_Å": "3m", "in_words": "One H lies between the sites, with 1 Ge at 1.57 Å and 1 Si at 1.77 Å. One F lies between the sites, with 1 Si at 1.69 Å. One Si has 1 F at 1.69 Å, 1 H at 1.77 Å and 3 Ge at 2.40 Å, and lies 0.64 Å from a site of Si, which in the perfect crystal has 4 neighbours at a mean 2.40 Å. The host's other largest moves are Ge by 0.31 Å.", "nearest_atoms_Å": ["Si 0.01 0.01 -0.02", "H -1.01 -1.01 1.01", "F 0.99 0.99 -0.99", "Ge -1.92 -1.92 1.92", "Ge 1.10 -1.83 -1.10", "Ge -1.83 1.10 -1.10", "Ge 1.10 1.10 1.83"]}, "Bader_charges_and_volumes_in_HSE06": "H -0.47 e and 7.7 Å³; F -0.96 e and 10.4 Å³; Si +1.01 e and 14.9 Å³; the perfect host's Ge -0.29 e and 23.2 Å³; the perfect host's Si +0.29 e and 19.5 Å³", "elastic_dipole_eV": {"HSE06": [9.2, 9.2, 9.2, -1.0, -1.0, 1.0], "DD-r²SCAN": [9.4, 9.4, 9.4, -0.9, -0.9, 0.9], "r²SCAN": [9.2, 9.2, 9.2, -0.9, -0.9, 0.9]}, "relaxation_volume_Å3": {"HSE06": 17.4, "DD-r²SCAN": 17.3, "r²SCAN": 17.5}, "slopes_of_the_formation_energy": {"meV_per_%_of_biaxial_strain": {"(0 0 1), (0 1 0), (1 0 0)": {"HSE06": -119, "DD-r²SCAN": -122, "r²SCAN": -120}}, "meV_per_%_of_strain_under_uniaxial_stress": {"[1 1 0], [1 0 -1], [0 1 -1]": {"HSE06": -68, "DD-r²SCAN": -68, "r²SCAN": -67}, "[1 -1 0], [0 1 1], [1 0 1]": {"HSE06": -47, "DD-r²SCAN": -49, "r²SCAN": -49}}}}], "agreement_of_the_methods": "Each of the defect's volumes and slopes has 3 methods. Of the 4 that aren't close to zero, they agree on every sign, and their range is a median 2% of the largest size.", "series_in_HSE06": {"hydrostatic_pressure": {"volume_change_%": [-1.5, 0.0, 1.5], "pressure_GPa": [1.32, 0.0, -1.23], "band_gap_eV": [1.074, 1.096, 1.118], "charge_0": {"change_in_formation_energy_meV": [141, 0, -136], "mean_distance_from_H_to_its_1_nearest_Ge_Å": [1.571, 1.575, 1.578], "mean_distance_from_F_to_its_1_nearest_Si_Å": [1.694, 1.693, 1.693]}}, "biaxial_strain_on_(0 0 1)_unless_another_is_named": {"strain_%": [-2.0, -1.0, 0.0, 1.0, 2.0], "stress_GPa": [-3.53, -1.71, 0.0, 1.6, 3.09], "volume_change_per_unit_strain": 1.29, "band_gap_eV": [0.855, 0.978, 1.096, 0.923, 0.756], "charge_0": {"change_in_formation_energy_meV": [246, 121, 0, -117, -231], "mean_distance_from_H_to_its_1_nearest_Ge_Å": [1.568, 1.571, 1.575, 1.577, 1.58], "mean_distance_from_F_to_its_1_nearest_Si_Å": [1.695, 1.694, 1.693, 1.693, 1.691]}}, "uniaxial_stress_along_[1 1 0]_unless_another_is_named": {"strain_%": [-1.0, 0.0, 1.0], "stress_GPa": [-1.62, 0.0, 1.55], "volume_change_per_unit_strain": 0.62, "band_gap_eV": [0.99, 1.096, 1.006], "charge_0": {"direction": ["[1 -1 0]", null, "[1 1 0]"], "change_in_formation_energy_meV": [47, 0, -68], "mean_distance_from_H_to_its_1_nearest_Ge_Å": [1.574, 1.575, 1.577], "mean_distance_from_F_to_its_1_nearest_Si_Å": [1.695, 1.693, 1.694]}}}, "run_times": ["r²SCAN relaxation and search for lower states of the perfect supercell, in the DFT code (256 atoms): 176 s on 32 vCPUs (AMD EPYC).", "r²SCAN relaxation, in the DFT code, 2 runs (258 atoms): 154 to 171 s each on 16 vCPUs (AMD EPYC).", "HSE06 relaxation and search for lower states of the perfect supercell, in the DFT code (256 atoms): 78 s on one H200.", "HSE06 relaxation and search for lower states, in the DFT code (258 atoms): 86 s on one H200.", "HSE06 relaxations and searches for lower states under strain of the perfect supercell, in the DFT code, 2 runs (256 atoms): 139 to 271 s each on one H200.", "HSE06 relaxations and searches for lower states under strain of the perfect supercell, in the DFT code, 2 runs (256 atoms): 153 to 154 s each on one H100.", "HSE06 relaxations and searches for lower states under strain, in the DFT code (258 atoms): 653 s on one H200.", "DD-r²SCAN relaxation and search for lower states of the perfect supercell, in the DFT code (256 atoms): 102 s on one H200.", "DD-r²SCAN relaxation and search for lower states, in the DFT code (258 atoms): 110 s on one H200.", "r²SCAN relaxation and search for lower states, in the DFT code (258 atoms): 227 s on 32 vCPUs (AMD EPYC)."]}